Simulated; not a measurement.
{"formula": "Sc2VC2", "space_group": "C2/c", "property": "orbital make-up of the electronic states", "method": {"name": "r²SCAN, with Löwdin's projections of the states", "program": "our DFT code", "known_error": "In our tests on 61 crystals, our DFT code and VASP agreed within 0.05 eV on a centre and 1 point on a share nine times in ten, but another choice of orbitals often changes a share by 10 to 60% of itself, and typically moves a centre by 0.1 eV, or by 0.3 for an early metal's d and 0.7 for a metal's p."}, "notes": ["Our DFT code projects the states on free atoms' orbitals, made orthogonal by Löwdin's method, and our own script averages over energy, so counts and shares are approximate.", "A shell's centre is the mean energy of the middle 80% of its filled states, over all its element's atoms, and its marks are the means around their 10% and 90% points. Its count includes its share of the bonds, so a formally empty shell has one too.", "Energies are from the Fermi level, and states are counted down to −17 eV. A shell may have gaps between its marks, so its centre is a mean and needn't be a level. Weight in a distant band can pull a mark far out, and the centre too.", "Densities of states are of both spins, and are converged to about 5%, except beside narrow peaks and in dips. Those at the Fermi level are averaged over about 0.1 eV, so beside a steep edge they take in its tail.", "The rest of the states lies in shells that aren't named, such as most elements' outer s, or in no orbital, as between the atoms. Most metals' empty p shells aren't projected on, so their neighbours' counts and shares take in part of that weight.", "The d shell of Sc is wide enough to take in part of the neighbours' states, so its weight in the filled states and at the Fermi level can be too high."], "structure": {"cell": {"a": 5.406, "b": 9.756, "c": 5.384, "beta": 107.02}, "sites": [["Sc", "4e", 0, 0.0808, 0.25], ["Sc", "4e", 0, 0.7588, 0.25], ["V", "4e", 0, 0.4536, 0.25], ["C", "8f", 0.223, 0.4207, 0.0002]], "relaxed_in": "r²SCAN", "starting_structure": "a guess, made by putting other elements into another crystal's structure, and relaxing or resizing it with learned potentials"}, "values": {"filled_shells": {"Sc 3d": {"electrons_per_atom": 1.8, "centre_eV": null, "lower_mark_eV": null, "upper_mark_eV": -0.3}, "V 3d": {"electrons_per_atom": 3.7, "centre_eV": -2.55, "lower_mark_eV": null, "upper_mark_eV": -0.5}, "C 2p": {"electrons_per_atom": 3.4, "centre_eV": -3.06, "lower_mark_eV": -4.5, "upper_mark_eV": -1.8}}, "states_at_the_fermi_level_per_eV_per_atom": 0.44, "mean_states_per_eV_per_atom_in_ranges_from_the_fermi_level": {"−1.5 to 0 eV": 0.4, "−0.3 to 0 eV": 0.51, "0 to 0.3 eV": 0.51, "0 to 1.5 eV": 0.52}, "shares_at_the_fermi_level_percent": {"Sc 3d": 50, "V 3d": 34, "C 2p": 7, "the rest": 9}, "states_at_the_fermi_level_per_eV_per_atom_of_its_element": {"Sc 3d": 0.56, "V 3d": 0.74, "C 2p": 0.079}}, "ground_state": {"method": "r²SCAN", "program": "our DFT code", "energy_above_hull_meV_per_atom": 0, "magnetic_order": "none"}, "notes_on_the_results": {"notes": ["Part of Sc 3d lies far down, among the s bands, which pull its lower mark down to −7.6 eV, and can pull its centre too, which comes out at −2.27 eV, so neither is given as a value.", "Part of V 3d lies far down, among the s bands, which pull its lower mark down to −6.3 eV, so that isn't given as a value.", "Within 1.5 eV of the Fermi level the density of states, per eV and atom and averaged over about 0.1 eV, is highest (0.78) at −0.55 eV. It stays above half of that from −0.97 to +1.28 eV. Within 1.5 eV of the Fermi level it is lowest (0.049) at −1.40 eV."]}, "run_times": {"this_property": ["Our DFT code, r²SCAN single point with density of states (10 atoms, 448 k-points, 2,925-point k-mesh for the density of states): 37 s on 16 vCPUs (AMD EPYC)."]}}